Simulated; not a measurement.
{"material": "F-43m ZnSe(110) on Pm-3m Ca₃BiN(110)", "family": "junctions of semiconductors and insulators", "design": {"substrate": "Ca3BiN", "film": "ZnSe", "fit": 1}, "method": "One abrupt interface between two stoichiometric slabs in vacuum, at 0 K, with the film strained to the substrate. Indices are on the axes of each space group's standard setting. Each crystal was relaxed beforehand in r²SCAN+rVV10 in VASP. The learned potential PET-MAD ranked its faces and endings, and with D3 chose the arrangement, and but for magnetic metals and some other magnets set the film's thinning and inner displacements and each slab's far face, which DFT holds as they are. r²SCAN+rVV10 in our DFT code (PAW, 480 eV, dipole correction) relaxed up to 6 Å on each side of the interface, and the same atoms of each slab alone, for up to three pairs of endings. The values are those of the pair with the highest work of separation less the cost of its two cuts, which is the potential's less what the bare slabs gain in DFT. Band edges are those of the unstrained bulk crystals in HSE06, plus any spin–orbit shift, lined up by the atoms' potentials in each slab's middle, and followed to the interface along any field there. The spin–orbit shifts of Ca₃BiN are HSE06's own, on that build. They're how far the whole zone's edges move, against the mean potential, when the coupling is turned on. The spin–orbit shifts of ZnSe are from r²SCAN in VASP.", "check_against_measurements": {"summary": "The valence offsets were compared with published measurements on 103 pairs, whatever face was measured, and the conduction offsets on 40, many of them derived from measured gaps. They were 0.91 and 0.93 eV off (root mean square). Half of the valence offsets were within 0.38 eV, but 19 missed by over 1 eV, and the worst by 3.9 eV. Sorted afterwards, those with a face that is said to be made neutral by a partly filled plane, or with a warning of a field, did no better than predicting no change, and those with a gap of over 6 eV were about 1.2 eV off. The work and the dipole are unchecked. About a fifth of the library was added after this comparison: most of its magnets, ordered alloys and semimetals, every crystal of over 24 atoms, and those with Pr, Nd or a noble gas.", "properties": {"valence offset": {"bar": "missed, with a mean error in a change of 0.92 eV, against a bar of 0.35 and 1.76 for predicting no change", "least_change_taken_as_resolved": "0.95 eV"}, "conduction offset": {"bar": "missed, with a mean error in a change of 0.70 eV, against a bar of 0.35 and 1.42 for predicting no change", "least_change_taken_as_resolved": "0.95 eV"}}}, "known_limit": "Our DFT code often warns that a k-mesh, which is shifted off Γ, lacks the crystal's symmetry. For 107 bulk crystals with that warning, the HSE06 gaps were within 0.1 eV of VASP's. Its effect on the slabs is untested.", "warnings": ["Nothing tests how far the two crystals would react in time, or whether this interface could be grown. Other faces, endings or oxygen contents can give very different values."], "caution": "Some of these results are doubtful; see the notes after them.", "substrate": {"formula": "Ca3BiN", "space_group": "Pm-3m", "lattice_lengths_A": [4.877, 4.877, 4.877], "face": "(110)", "cells_in_the_ending": 1, "outer_planes_before_relaxing": "Ca, CaBiN at 1.7 Å (the cut goes through a plane of Ca₂, and leaves it partly filled, with Ca)", "on_the_relaxed_bare_face": "each element's outermost atom lies at a depth of 0.0 Å for Ca, 1.3 Å for Bi and 1.4 Å for N", "hse06_gap_eV": 0.6, "r2scan_rvv10_gap_without_spin_orbit_coupling_eV": 0.7, "spin_orbit_coupling_included": true, "bare_ionisation_energy_eV": 1.73, "bare_electron_affinity_eV": 1.13}, "film": {"formula": "ZnSe", "space_group": "F-43m", "lattice_lengths_A": [5.645, 5.645, 5.645], "face": "(110)", "cells_in_the_ending": 1, "outer_planes_before_relaxing": "ZnSe, ZnSe at 2.0 Å", "on_the_relaxed_bare_face": "each element's outermost atom lies at a depth of 0.0 Å for Se and 0.6 Å for Zn", "note": "The lattice lengths are the unstrained crystal's, and the bare levels the strained film's.", "hse06_gap_eV": 2.34, "r2scan_rvv10_gap_without_spin_orbit_coupling_eV": 1.87, "spin_orbit_coupling_included": true, "bare_ionisation_energy_eV": 6.16, "bare_electron_affinity_eV": 3.82}, "fit": "3 cells of ZnSe(110) on 2 of Ca₃BiN(110), with [1-1-2] along [1-10], in 67.3 Å² and 130 atoms; the film is strained by −0.2% and −0.2% in the plane and +0.3% along its normal", "values": {"valence_offset_eV": null, "conduction_offset_eV": null, "work_of_separation_J_per_m2": 0.58, "shortest_distance_across_A": 2.68, "interface_dipole_eV": null, "alignment": null}, "standard_errors": {"valence_offset_eV": null, "conduction_offset_eV": null, "interface_dipole_eV": null}, "definitions": {"valence_offset_eV": "The film's valence edge less the substrate's.", "conduction_offset_eV": "The film's conduction edge less the substrate's.", "work_of_separation_J_per_m2": "The energy to part the interface into two relaxed slabs, with the film still strained.", "shortest_distance_across_A": "The shortest distance between an atom of the substrate and one of the film.", "interface_dipole_eV": "How far joining raises the film's levels against the substrate's, from where a common vacuum level puts them.", "standard_errors": "Rough allowances for tied endings, a field in a slab, charge in r²SCAN's bands or a semimetal's gap on the k-mesh. They aren't statistical, and leave out the method's own error."}, "search": ["the learned potential PET-MAD, with D3's dispersion, relaxed 32 placings, and has a work of separation of 0.72 J/m² for this one", "Ca₃BiN ends, before relaxing and in one cell of its face, in Ca, CaBiN at 1.7 Å (the cut goes through a plane of Ca₂, and leaves it partly filled, with Ca)", "ZnSe ends, before relaxing and in one cell of its face, in ZnSe, ZnSe at 2.0 Å"], "other_endings": [], "bonding": "shortest distance across 2.68 Å (Zn–Bi, the film's atom first); contacts within 1.17 times their covalent radii and 0.7 Å of both atoms' shortest: Zn–Bi 1.5 per nm² at 2.68 Å, Se–Ca 7.4 per nm² at 2.90–3.44 Å, Zn–Ca 1.5 per nm² at 3.12 Å", "structure": {"cell_A": [[0.0, 6.897, 0.0], [-9.754, 0.0, 0.0], [0.0, 0.0, 57.6]], "symbols": "Ca Ca Bi N Ca Ca Ca Bi N Ca Ca Ca Bi N Ca Ca Ca Bi N Ca Ca Ca Bi N Ca Ca Ca Bi N Ca Ca Ca Bi N Ca Ca Ca Bi N Ca Ca Ca Bi N Ca Ca Ca Bi N Ca Ca Ca Bi N Ca Ca Ca Bi N Ca Ca Ca Bi N Ca Ca Ca Bi N Ca Zn Se Zn Se Zn Se Zn Se Zn Se Zn Se Zn Se Zn Se Zn Se Zn Se Zn Se Zn Se Zn Se Zn Se Zn Se Zn Se Zn Se Zn Se Zn Se Zn Se Zn Se Zn Se Zn Se Zn Se Zn Se Zn Se Zn Se Zn Se Zn Se Zn Se", "substrate_atoms": 70, "positions_from_the_learned_potential_A": [[-2.44, 5.34, 7.05], [-4.88, 3.28, 8.37], [-4.88, 6.81, 8.4], [-2.44, 3.6, 8.41], [-2.44, 1.62, 9.93], [-2.44, 5.09, 10.24], [-4.88, 0.01, 11.82], [-4.88, 3.4, 11.84], [-2.44, 0.01, 11.84], [-2.44, 5.17, 13.53], [-2.44, 1.72, 13.53], [-4.88, 3.45, 15.25], [-4.88, 0.0, 15.25], [-2.44, 3.45, 15.25], [-2.44, 1.72, 16.98], [-2.44, 5.17, 16.98], [-4.88, 0.0, 18.7], [-4.88, 3.45, 18.7], [-2.44, 0.0, 18.7], [-2.44, 5.17, 20.43], [-2.44, 1.72, 20.43], [-4.88, 3.45, 22.15], [-4.88, 0.0, 22.15], [-2.44, 3.45, 22.15], [-2.44, 1.72, 23.88], [-2.44, 5.17, 23.88], [-4.88, 0.0, 25.58], [-4.88, 3.4, 25.59], [-2.47, 6.89, 25.56], [-2.39, 5.03, 27.15], [-2.42, 1.61, 27.5], [-4.87, 3.26, 29.18], [-4.93, 6.74, 29.1], [-2.44, 3.54, 28.93], [-2.27, 5.33, 30.27], [-7.32, 5.34, 7.05], [-9.75, 3.28, 8.37], [-0.0, 6.81, 8.4], [-7.32, 3.6, 8.41], [-7.31, 1.62, 9.93], [-7.31, 5.09, 10.24], [-9.75, 0.01, 11.82], [-0.0, 3.4, 11.84], [-7.32, 0.01, 11.84], [-7.32, 5.17, 13.53], [-7.32, 1.72, 13.53], [0.0, 3.45, 15.25], [0.0, 0.0, 15.25], [-7.32, 3.45, 15.25], [-7.32, 1.72, 16.98], [-7.32, 5.17, 16.98], [0.0, 0.0, 18.7], [0.0, 3.45, 18.7], [-7.32, 0.0, 18.7], [-7.32, 5.17, 20.43], [-7.32, 1.72, 20.43], [0.0, 3.45, 22.15], [0.0, 0.0, 22.15], [-7.32, 3.45, 22.15], [-7.32, 1.72, 23.88], [-7.32, 5.17, 23.88], [-9.75, 0.02, 25.59], [-0.0, 3.4, 25.52], [-7.29, 0.0, 25.54], [-7.36, 5.09, 27.21], [-7.32, 1.65, 27.47], [-9.75, 3.21, 29.15], [-9.68, 6.84, 28.88], [-7.35, 3.55, 28.94], [-7.35, 5.13, 30.5], [-1.76, 1.54, 49.92], [-2.73, 3.61, 50.55], [-2.0, 4.64, 48.48], [-2.81, 0.06, 48.37], [-1.99, 1.21, 46.37], [-9.3, 1.22, 46.42], [-2.0, 4.65, 44.4], [-2.81, 0.06, 44.4], [-2.0, 1.2, 42.4], [-9.31, 1.21, 42.4], [-2.0, 4.65, 40.39], [-2.81, 0.06, 40.39], [-2.0, 1.2, 38.39], [-9.31, 1.21, 38.39], [-1.97, 4.69, 36.51], [-2.85, 0.06, 36.42], [-1.93, 1.26, 34.54], [-9.26, 1.11, 34.44], [-1.89, 5.11, 33.33], [-2.6, 0.29, 32.45], [-5.01, 3.84, 49.92], [-5.98, 5.91, 50.55], [-5.25, 0.04, 48.48], [-6.06, 2.36, 48.37], [-5.24, 3.51, 46.37], [-2.79, 3.52, 46.42], [-5.25, 0.05, 44.4], [-6.06, 2.36, 44.4], [-5.25, 3.5, 42.4], [-2.81, 3.51, 42.4], [-5.25, 0.05, 40.39], [-6.06, 2.36, 40.39], [-5.25, 3.5, 38.39], [-2.81, 3.51, 38.39], [-5.33, 0.03, 36.32], [-6.05, 2.38, 36.34], [-5.36, 3.59, 34.34], [-2.91, 3.47, 34.59], [-5.01, 0.3, 31.87], [-5.97, 2.6, 32.19], [-8.26, 6.14, 49.92], [-9.23, 1.31, 50.55], [-8.5, 2.34, 48.48], [-9.31, 4.65, 48.37], [-8.49, 5.81, 46.37], [-6.04, 5.82, 46.42], [-8.5, 2.35, 44.4], [-9.31, 4.66, 44.4], [-8.5, 5.8, 42.4], [-6.06, 5.81, 42.4], [-8.5, 2.35, 40.39], [-9.31, 4.66, 40.39], [-8.5, 5.8, 38.39], [-6.06, 5.81, 38.39], [-8.47, 2.34, 36.45], [-9.28, 4.64, 36.34], [-8.41, 5.71, 34.34], [-6.01, 5.93, 34.08], [-8.27, 2.42, 32.74], [-9.51, 4.46, 32.32]], "relaxed_positions_A": [[-2.44, 5.34, 7.05], [-4.88, 3.28, 8.37], [-4.88, 6.81, 8.4], [-2.44, 3.6, 8.41], [-2.44, 1.62, 9.93], [-2.44, 5.09, 10.24], [-4.88, 0.01, 11.82], [-4.88, 3.4, 11.84], [-2.44, 0.01, 11.84], [-2.44, 5.17, 13.53], [-2.44, 1.72, 13.53], [-4.88, 3.45, 15.25], [-4.88, 0.0, 15.25], [-2.44, 3.45, 15.25], [-2.44, 1.72, 16.98], [-2.44, 5.17, 16.98], [-4.88, 0.0, 18.7], [-4.88, 3.45, 18.7], [-2.44, 0.0, 18.7], [-2.44, 5.17, 20.43], [-2.44, 1.72, 20.43], [-4.88, 3.45, 22.15], [-4.88, 0.0, 22.15], [-2.44, 3.45, 22.15], [-2.44, 1.72, 23.88], [-2.44, 5.17, 23.88], [-4.88, 0.01, 25.54], [-4.88, 3.41, 25.62], [-2.46, 6.89, 25.6], [-2.38, 5.03, 27.14], [-2.41, 1.61, 27.48], [-4.86, 3.27, 29.13], [-4.93, 6.74, 29.07], [-2.44, 3.56, 28.95], [-2.28, 5.34, 30.29], [-7.32, 5.34, 7.05], [-9.75, 3.28, 8.37], [-0.0, 6.81, 8.4], [-7.32, 3.6, 8.41], [-7.31, 1.62, 9.93], [-7.31, 5.09, 10.24], [-9.75, 0.01, 11.82], [-0.0, 3.4, 11.84], [-7.32, 0.01, 11.84], [-7.32, 5.17, 13.53], [-7.32, 1.72, 13.53], [0.0, 3.45, 15.25], [0.0, 0.0, 15.25], [-7.32, 3.45, 15.25], [-7.32, 1.72, 16.98], [-7.32, 5.17, 16.98], [0.0, 0.0, 18.7], [0.0, 3.45, 18.7], [-7.32, 0.0, 18.7], [-7.32, 5.17, 20.43], [-7.32, 1.72, 20.43], [0.0, 3.45, 22.15], [0.0, 0.0, 22.15], [-7.32, 3.45, 22.15], [-7.32, 1.72, 23.88], [-7.32, 5.17, 23.88], [-9.74, 0.02, 25.59], [0.01, 3.41, 25.56], [-7.29, -0.0, 25.57], [-7.36, 5.09, 27.22], [-7.32, 1.65, 27.44], [-9.74, 3.23, 29.08], [-9.66, 6.84, 28.94], [-7.33, 3.55, 28.95], [-7.35, 5.11, 30.51], [-1.78, 1.53, 50.0], [-2.76, 3.6, 50.64], [-2.03, 4.63, 48.56], [-2.83, 0.04, 48.46], [-2.01, 1.2, 46.46], [-9.32, 1.21, 46.5], [-2.02, 4.64, 44.48], [-2.83, 0.05, 44.48], [-2.02, 1.19, 42.48], [-9.33, 1.2, 42.48], [-2.02, 4.64, 40.48], [-2.83, 0.05, 40.48], [-2.02, 1.19, 38.48], [-9.33, 1.2, 38.48], [-1.99, 4.68, 36.57], [-2.87, 0.05, 36.51], [-1.96, 1.24, 34.6], [-9.28, 1.11, 34.53], [-1.88, 5.07, 33.37], [-2.63, 0.25, 32.52], [-5.03, 3.83, 50.0], [-6.01, 5.9, 50.64], [-5.28, 0.03, 48.56], [-6.08, 2.34, 48.46], [-5.26, 3.5, 46.46], [-2.82, 3.51, 46.5], [-5.27, 0.04, 44.48], [-6.08, 2.35, 44.48], [-5.27, 3.49, 42.48], [-2.83, 3.49, 42.48], [-5.27, 0.04, 40.48], [-6.08, 2.35, 40.48], [-5.27, 3.49, 38.48], [-2.83, 3.49, 38.48], [-5.35, 0.0, 36.36], [-6.06, 2.36, 36.45], [-5.39, 3.59, 34.42], [-2.93, 3.46, 34.67], [-4.93, 0.5, 31.66], [-6.0, 2.66, 32.26], [-8.28, 6.13, 50.0], [-9.26, 1.3, 50.64], [-8.53, 2.33, 48.56], [-9.33, 4.64, 48.46], [-8.51, 5.8, 46.46], [-6.07, 5.81, 46.5], [-8.52, 2.34, 44.48], [-9.33, 4.64, 44.48], [-8.52, 5.79, 42.48], [-6.08, 5.79, 42.48], [-8.52, 2.34, 40.48], [-9.33, 4.64, 40.48], [-8.52, 5.79, 38.48], [-6.08, 5.79, 38.48], [-8.48, 2.33, 36.51], [-9.3, 4.63, 36.45], [-8.4, 5.7, 34.42], [-6.02, 5.93, 34.21], [-8.32, 2.4, 32.77], [-9.48, 4.5, 32.44]], "largest_force_eV_per_A": 0.041}, "notes_on_the_results": {"warnings": ["Ca₃BiN's bare levels, and so the dipole, are those of its partly filled plane, and may be far from a real surface's. So may the line-up, where the crystals hardly bond.", "The comparison with measurements had no search of the whole zone, and took every spin–orbit shift from r²SCAN, so it doesn't test how the edges of Ca₃BiN are found here."], "why_null": "Values of valence_offset_eV, conduction_offset_eV, interface_dipole_eV and alignment that aren't known to be sound are left out."}, "run_times": ["structure search with the learned potential PET-MAD and D3 (130 atoms): 190 s on 16 vCPUs (AMD EPYC).", "r²SCAN+rVV10 potentials and edges of a bulk crystal in our DFT code, 2 runs (2 to 5 atoms): 5 s each on 16 vCPUs (AMD EPYC, Intel Xeon).", "HSE06 band edges of a bulk crystal in our DFT code, 2 runs (2 to 5 atoms): 6 to 7 s each on 16 vCPUs (AMD EPYC).", "r²SCAN+rVV10 relaxation of a slab in our DFT code, 3 runs (60 to 130 atoms): 28 to 427 s each on 16 vCPUs (AMD EPYC).", "r²SCAN+rVV10 single point of a slab in our DFT code, 3 runs (60 to 130 atoms): 32 to 300 s each on 16 vCPUs (AMD EPYC, Intel Xeon).", "HSE06 band edges of Ca₃BiN, at listed points and over the zone, in our DFT code (5 atoms): 8 s on 16 vCPUs (AMD EPYC).", "HSE06 band edges of Ca₃BiN over the zone, without and with spin–orbit coupling, each started from r²SCAN, in our DFT code (5 atoms): 58 s on 16 vCPUs (Intel Xeon).", "HSE06 band edges of ZnSe, at listed points and over the zone, in our DFT code (2 atoms): 10 s on 16 vCPUs (Intel Xeon)."]}